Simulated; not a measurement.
{"material": "Cmcm BaPdS₂(110) on P4₂/nmc ZrO₂(101)", "family": "junctions of semiconductors and insulators", "design": {"substrate": "ZrO2 P4_2/nmc", "film": "BaPdS2", "fit": 1}, "method": "One abrupt interface between two stoichiometric slabs in vacuum, at 0 K, with the film strained to the substrate. Indices are on the axes of each space group's standard setting. Each crystal was relaxed beforehand in r²SCAN+rVV10 in VASP. The learned potential PET-MAD ranked its faces and endings, and with D3 chose the arrangement, and but for magnetic metals and some other magnets set the film's thinning and inner displacements and each slab's far face, which DFT holds as they are. r²SCAN+rVV10 in our DFT code (PAW, 480 eV, dipole correction) relaxed up to 6 Å on each side of the interface, and the same atoms of each slab alone, for up to three pairs of endings. The values are those of the pair with the highest work of separation less the cost of its two cuts, which is the potential's less what the bare slabs gain in DFT. Band edges are those of the unstrained bulk crystals in HSE06, plus any spin–orbit shift from r²SCAN in VASP, lined up by the atoms' potentials in each slab's middle, and followed to the interface along any field there.", "check_against_measurements": {"summary": "The valence offsets were compared with published measurements on 103 pairs, whatever face was measured, and the conduction offsets on 40, many of them derived from measured gaps. They were 0.91 and 0.93 eV off (root mean square). Half of the valence offsets were within 0.38 eV, but 19 missed by over 1 eV, and the worst by 3.9 eV. Sorted afterwards, those with a face that is said to be made neutral by a partly filled plane, or with a warning of a field, did no better than predicting no change, and those with a gap of over 6 eV were about 1.2 eV off. The work and the dipole are unchecked. About a fifth of the library was added after this comparison: most of its magnets, ordered alloys and semimetals, every crystal of over 24 atoms, and those with Pr, Nd or a noble gas.", "properties": {"valence offset": {"bar": "missed, with a mean error in a change of 0.92 eV, against a bar of 0.35 and 1.76 for predicting no change", "least_change_taken_as_resolved": "0.95 eV"}, "conduction offset": {"bar": "missed, with a mean error in a change of 0.70 eV, against a bar of 0.35 and 1.42 for predicting no change", "least_change_taken_as_resolved": "0.95 eV"}}}, "warnings": ["Nothing tests how far the two crystals would react in time, or whether this interface could be grown. Other faces, endings or oxygen contents can give very different values."], "substrate": {"formula": "ZrO2", "space_group": "P4_2/nmc", "lattice_lengths_A": [3.596, 3.596, 5.201], "face": "(101)", "cells_in_the_ending": 1, "outer_planes_before_relaxing": "O₂, Zr₂ at 0.9 Å, O₂ at 1.6 Å, O₂ at 3.1 Å", "on_the_relaxed_bare_face": "each element's outermost atom lies at a depth of 0.0 Å for O and 0.8 Å for Zr", "hse06_gap_eV": 5.69, "r2scan_rvv10_gap_without_spin_orbit_coupling_eV": 4.58, "spin_orbit_coupling_included": true, "bare_ionisation_energy_eV": 8.26, "bare_electron_affinity_eV": 2.57}, "film": {"formula": "BaPdS2", "space_group": "Cmcm", "lattice_lengths_A": [6.777, 10.667, 5.605], "face": "(110)", "cells_in_the_ending": 1, "outer_planes_before_relaxing": "BaS, S at 1.2 Å, Pd₂ at 2.0 Å, S at 2.8 Å", "on_the_relaxed_bare_face": "each element's outermost atom lies at a depth of 0.0 Å for S, 0.2 Å for Ba and 1.9 Å for Pd", "note": "The lattice lengths are the unstrained crystal's, and the bare levels the strained film's.", "hse06_gap_eV": 1.2, "r2scan_rvv10_gap_without_spin_orbit_coupling_eV": 0.33, "spin_orbit_coupling_included": true, "bare_ionisation_energy_eV": 4.01, "bare_electron_affinity_eV": 2.81}, "fit": "2 cells of BaPdS₂(110) on 3 of ZrO₂(101), with [1-10] along [10-1], in 68.2 Å² and 190 atoms; the film is strained by +0.1% and −3.8% in the plane and +1.4% along its normal", "values": {"valence_offset_eV": 3.04, "conduction_offset_eV": -1.45, "work_of_separation_J_per_m2": 0.65, "shortest_distance_across_A": 2.63, "interface_dipole_eV": -1.21, "alignment": "straddling (type I), with the lower conduction edge in BaPdS₂ and the higher valence edge in BaPdS₂"}, "standard_errors": {}, "definitions": {"valence_offset_eV": "The film's valence edge less the substrate's.", "conduction_offset_eV": "The film's conduction edge less the substrate's.", "work_of_separation_J_per_m2": "The energy to part the interface into two relaxed slabs, with the film still strained.", "shortest_distance_across_A": "The shortest distance between an atom of the substrate and one of the film.", "interface_dipole_eV": "How far joining raises the film's levels against the substrate's, from where a common vacuum level puts them."}, "search": ["the learned potential PET-MAD, with D3's dispersion, relaxed 32 placings, and has a work of separation of 0.70 J/m² for this one", "ZrO₂ ends, before relaxing and in one cell of its face, in O₂, Zr₂ at 0.9 Å, O₂ at 1.6 Å, O₂ at 3.1 Å", "BaPdS₂ ends, before relaxing and in one cell of its face, in BaS, S at 1.2 Å, Pd₂ at 2.0 Å, S at 2.8 Å"], "other_endings": [], "bonding": "shortest distance across 2.63 Å (Ba–O, the film's atom first); contacts within 1.17 times their covalent radii and 0.7 Å of both atoms' shortest: Ba–O 5.9 per nm² at 2.63–3.28 Å, S–Zr 1.5 per nm² at 2.71 Å", "structure": {"cell_A": [[0.0, 6.323, 0.0], [-10.788, 0.0, 0.0], [0.0, 0.0, 57.6]], "symbols": "O O Zr Zr O O O O Zr Zr O O O O Zr Zr O O O O Zr Zr O O O O Zr Zr O O O O Zr Zr O O O O Zr Zr O O O O Zr Zr O O O O Zr Zr O O O O Zr Zr O O O O Zr Zr O O O O Zr Zr O O O O Zr Zr O O O O Zr Zr O O O O Zr Zr O O O O Zr Zr O O O O Zr Zr O O O O Zr Zr O O O O Zr Zr O O O O Zr Zr O O O O Zr Zr O O Ba S S Pd Pd S S Ba Ba S S Pd Pd S S Ba Ba S S Pd Pd S S Ba Ba S S Pd Pd S S Ba Ba S S Pd Pd S S Ba Ba S S Pd Pd S S Ba Ba S S Pd Pd S S Ba Ba S S Pd Pd S S Ba", "substrate_atoms": 126, "positions_from_the_learned_potential_A": [[-5.41, 5.76, 7.27], [-7.19, 2.26, 7.49], [-7.17, 4.58, 8.22], [-5.4, 1.31, 8.1], [-5.39, 3.7, 8.79], [-7.2, 0.11, 9.05], [-5.4, 1.54, 10.19], [-7.19, 4.3, 10.46], [-7.19, 0.29, 11.1], [-5.39, 3.41, 11.05], [-5.39, 5.74, 11.67], [-7.19, 2.17, 11.95], [-5.39, 3.61, 13.14], [-7.19, 0.02, 13.43], [-7.19, 2.33, 14.02], [-5.39, 5.49, 14.02], [-5.39, 1.47, 14.62], [-7.19, 4.21, 14.91], [-5.39, 5.66, 16.1], [-7.19, 2.07, 16.39], [-7.19, 4.37, 16.98], [-5.39, 1.21, 16.98], [-5.39, 3.52, 17.57], [-7.19, 6.25, 17.87], [-5.39, 1.38, 19.05], [-7.19, 4.11, 19.35], [-7.19, 0.09, 19.94], [-5.39, 3.26, 19.94], [-5.39, 5.56, 20.53], [-7.19, 1.97, 20.83], [-5.44, 3.46, 22.0], [-7.22, 6.15, 22.3], [-7.09, 2.15, 22.87], [-5.38, 5.35, 22.92], [-5.35, 1.22, 23.23], [-7.22, 4.04, 23.78], [-5.48, 5.6, 24.98], [-6.98, 1.85, 25.23], [-7.19, 4.27, 25.81], [-5.31, 0.91, 26.28], [-5.45, 3.49, 26.61], [-7.29, 6.1, 26.84], [-1.82, 5.76, 7.27], [-3.59, 2.26, 7.49], [-3.58, 4.58, 8.22], [-1.8, 1.31, 8.1], [-1.79, 3.7, 8.79], [-3.6, 0.11, 9.05], [-1.8, 1.54, 10.19], [-3.59, 4.3, 10.46], [-3.59, 0.29, 11.1], [-1.8, 3.41, 11.05], [-1.8, 5.74, 11.67], [-3.6, 2.17, 11.95], [-1.8, 3.61, 13.14], [-3.6, 0.02, 13.43], [-3.6, 2.33, 14.02], [-1.8, 5.49, 14.02], [-1.8, 1.47, 14.62], [-3.6, 4.21, 14.91], [-1.8, 5.66, 16.1], [-3.6, 2.07, 16.39], [-3.6, 4.37, 16.98], [-1.8, 1.21, 16.98], [-1.8, 3.52, 17.57], [-3.6, 6.25, 17.87], [-1.8, 1.38, 19.05], [-3.6, 4.11, 19.35], [-3.6, 0.09, 19.94], [-1.8, 3.26, 19.94], [-1.8, 5.56, 20.53], [-3.6, 1.97, 20.83], [-1.81, 3.4, 22.03], [-3.53, 6.12, 22.32], [-3.59, 2.11, 22.87], [-1.78, 5.26, 22.87], [-1.78, 1.36, 23.64], [-3.74, 3.94, 23.81], [-2.03, 5.46, 24.92], [-3.68, 1.77, 25.44], [-3.6, 4.14, 25.85], [-1.69, 0.98, 25.8], [-1.78, 3.21, 26.42], [-3.84, 5.85, 27.0], [-9.01, 5.76, 7.27], [-10.79, 2.26, 7.49], [-10.77, 4.58, 8.22], [-8.99, 1.31, 8.1], [-8.98, 3.7, 8.79], [-0.01, 0.11, 9.05], [-8.99, 1.54, 10.19], [-10.78, 4.3, 10.46], [-10.79, 0.29, 11.1], [-8.99, 3.41, 11.05], [-8.99, 5.74, 11.67], [-0.0, 2.17, 11.95], [-8.99, 3.61, 13.14], [0.0, 0.02, 13.43], [0.0, 2.33, 14.02], [-8.99, 5.49, 14.02], [-8.99, 1.47, 14.62], [0.0, 4.21, 14.91], [-8.99, 5.66, 16.1], [0.0, 2.07, 16.39], [0.0, 4.37, 16.98], [-8.99, 1.21, 16.98], [-8.99, 3.52, 17.57], [0.0, 6.25, 17.87], [-8.99, 1.38, 19.05], [0.0, 4.11, 19.35], [0.0, 0.09, 19.94], [-8.99, 3.26, 19.94], [-8.99, 5.56, 20.53], [0.0, 1.97, 20.83], [-9.04, 3.42, 22.03], [-10.78, 6.21, 22.38], [-10.74, 2.1, 22.89], [-8.96, 5.28, 22.88], [-8.91, 1.34, 23.59], [-0.06, 3.99, 23.79], [-9.05, 5.48, 24.97], [-10.7, 1.78, 25.3], [-10.78, 4.1, 25.8], [-8.75, 1.07, 25.75], [-8.94, 3.26, 26.44], [-0.33, 5.87, 26.79], [-8.09, 0.78, 50.13], [-8.1, 3.91, 50.33], [-5.4, 1.95, 49.22], [-6.74, 3.76, 48.41], [-4.05, 3.75, 48.41], [-8.09, 5.5, 47.55], [-5.4, 3.65, 46.43], [-5.4, 0.54, 46.31], [-8.09, 4.14, 44.61], [-8.1, 1.02, 44.52], [-5.4, 5.54, 43.38], [-6.74, 0.99, 42.58], [-4.05, 0.98, 42.57], [-8.1, 2.75, 41.78], [-5.4, 0.95, 40.64], [-5.4, 4.15, 40.55], [-8.09, 1.46, 38.81], [-8.1, 4.65, 38.72], [-5.4, 2.86, 37.58], [-6.74, 4.63, 36.78], [-4.05, 4.62, 36.77], [-8.1, 0.07, 35.98], [-5.4, 4.59, 34.83], [-5.4, 1.46, 34.74], [-8.09, 5.09, 32.99], [-8.03, 1.99, 32.93], [-5.4, 0.08, 31.8], [-6.76, 1.82, 30.93], [-4.04, 1.81, 30.92], [-8.07, 3.65, 30.14], [-5.41, 1.59, 29.0], [-5.37, 4.77, 29.09], [-2.7, 0.78, 50.13], [-2.7, 3.91, 50.33], [-0.0, 1.95, 49.22], [-1.34, 3.76, 48.41], [-9.45, 3.75, 48.41], [-2.7, 5.5, 47.55], [-0.0, 3.65, 46.43], [-0.0, 0.54, 46.31], [-2.7, 4.14, 44.61], [-2.7, 1.02, 44.52], [-0.0, 5.54, 43.38], [-1.35, 0.99, 42.58], [-9.44, 0.98, 42.57], [-2.7, 2.75, 41.78], [-0.0, 0.95, 40.64], [-0.0, 4.15, 40.55], [-2.7, 1.46, 38.81], [-2.7, 4.65, 38.72], [-0.0, 2.86, 37.58], [-1.35, 4.63, 36.78], [-9.44, 4.62, 36.77], [-2.7, 0.07, 35.98], [-0.0, 4.59, 34.83], [-0.0, 1.46, 34.74], [-2.72, 5.08, 33.0], [-2.76, 1.98, 32.92], [-0.01, 0.17, 31.87], [-1.36, 1.92, 30.99], [-9.44, 1.93, 30.99], [-2.72, 3.63, 30.14], [-10.78, 1.85, 29.08], [-0.03, 5.0, 29.25]], "relaxed_positions_A": [[-5.41, 5.76, 7.27], [-7.19, 2.26, 7.49], [-7.17, 4.58, 8.22], [-5.4, 1.31, 8.1], [-5.39, 3.7, 8.79], [-7.2, 0.11, 9.05], [-5.4, 1.54, 10.19], [-7.19, 4.3, 10.46], [-7.19, 0.29, 11.1], [-5.39, 3.41, 11.05], [-5.39, 5.74, 11.67], [-7.19, 2.17, 11.95], [-5.39, 3.61, 13.14], [-7.19, 0.02, 13.43], [-7.19, 2.33, 14.02], [-5.39, 5.49, 14.02], [-5.39, 1.47, 14.62], [-7.19, 4.21, 14.91], [-5.39, 5.66, 16.1], [-7.19, 2.07, 16.39], [-7.19, 4.37, 16.98], [-5.39, 1.21, 16.98], [-5.39, 3.52, 17.57], [-7.19, 6.25, 17.87], [-5.39, 1.38, 19.05], [-7.19, 4.11, 19.35], [-7.19, 0.09, 19.94], [-5.39, 3.26, 19.94], [-5.39, 5.56, 20.53], [-7.19, 1.97, 20.83], [-5.44, 3.46, 21.99], [-7.23, 6.15, 22.29], [-7.09, 2.16, 22.88], [-5.39, 5.35, 22.93], [-5.35, 1.21, 23.19], [-7.21, 4.05, 23.78], [-5.46, 5.6, 24.98], [-6.96, 1.84, 25.2], [-7.18, 4.29, 25.81], [-5.3, 0.96, 26.3], [-5.43, 3.48, 26.58], [-7.28, 6.11, 26.83], [-1.82, 5.76, 7.27], [-3.59, 2.26, 7.49], [-3.58, 4.58, 8.22], [-1.8, 1.31, 8.1], [-1.79, 3.7, 8.79], [-3.6, 0.11, 9.05], [-1.8, 1.54, 10.19], [-3.59, 4.3, 10.46], [-3.59, 0.29, 11.1], [-1.8, 3.41, 11.05], [-1.8, 5.74, 11.67], [-3.6, 2.17, 11.95], [-1.8, 3.61, 13.14], [-3.6, 0.02, 13.43], [-3.6, 2.33, 14.02], [-1.8, 5.49, 14.02], [-1.8, 1.47, 14.62], [-3.6, 4.21, 14.91], [-1.8, 5.66, 16.1], [-3.6, 2.07, 16.39], [-3.6, 4.37, 16.98], [-1.8, 1.21, 16.98], [-1.8, 3.52, 17.57], [-3.6, 6.25, 17.87], [-1.8, 1.38, 19.05], [-3.6, 4.11, 19.35], [-3.6, 0.09, 19.94], [-1.8, 3.26, 19.94], [-1.8, 5.56, 20.53], [-3.6, 1.97, 20.83], [-1.8, 3.4, 22.02], [-3.54, 6.12, 22.29], [-3.59, 2.11, 22.9], [-1.79, 5.26, 22.88], [-1.79, 1.34, 23.62], [-3.72, 3.96, 23.79], [-2.0, 5.46, 24.9], [-3.7, 1.77, 25.36], [-3.6, 4.18, 25.83], [-1.72, 0.97, 25.82], [-1.81, 3.2, 26.37], [-3.77, 5.9, 26.95], [-9.01, 5.76, 7.27], [-10.79, 2.26, 7.49], [-10.77, 4.58, 8.22], [-8.99, 1.31, 8.1], [-8.98, 3.7, 8.79], [-0.01, 0.11, 9.05], [-8.99, 1.54, 10.19], [-10.78, 4.3, 10.46], [-10.79, 0.29, 11.1], [-8.99, 3.41, 11.05], [-8.99, 5.74, 11.67], [-0.0, 2.17, 11.95], [-8.99, 3.61, 13.14], [0.0, 0.02, 13.43], [0.0, 2.33, 14.02], [-8.99, 5.49, 14.02], [-8.99, 1.47, 14.62], [0.0, 4.21, 14.91], [-8.99, 5.66, 16.1], [0.0, 2.07, 16.39], [0.0, 4.37, 16.98], [-8.99, 1.21, 16.98], [-8.99, 3.52, 17.57], [0.0, 6.25, 17.87], [-8.99, 1.38, 19.05], [0.0, 4.11, 19.35], [0.0, 0.09, 19.94], [-8.99, 3.26, 19.94], [-8.99, 5.56, 20.53], [0.0, 1.97, 20.83], [-9.03, 3.42, 22.02], [-10.78, 6.2, 22.36], [-10.75, 2.1, 22.91], [-8.96, 5.28, 22.9], [-8.91, 1.34, 23.57], [-0.04, 3.99, 23.8], [-9.04, 5.49, 24.97], [-10.71, 1.75, 25.29], [-10.79, 4.09, 25.82], [-8.74, 1.08, 25.75], [-8.92, 3.25, 26.39], [-0.34, 5.84, 26.79], [-8.08, 0.79, 50.12], [-8.08, 3.92, 50.31], [-5.38, 1.95, 49.2], [-6.72, 3.76, 48.4], [-4.04, 3.76, 48.39], [-8.08, 5.51, 47.54], [-5.38, 3.66, 46.41], [-5.38, 0.55, 46.3], [-8.08, 4.15, 44.6], [-8.08, 1.02, 44.51], [-5.38, 5.55, 43.36], [-6.73, 1.0, 42.57], [-4.03, 0.98, 42.56], [-8.08, 2.76, 41.76], [-5.39, 0.96, 40.62], [-5.38, 4.16, 40.53], [-8.08, 1.46, 38.79], [-8.08, 4.66, 38.71], [-5.38, 2.86, 37.56], [-6.73, 4.63, 36.77], [-4.03, 4.62, 36.76], [-8.08, 0.07, 35.96], [-5.39, 4.6, 34.82], [-5.38, 1.47, 34.73], [-8.07, 5.09, 32.98], [-8.0, 1.97, 32.87], [-5.39, 0.11, 31.78], [-6.74, 1.82, 30.88], [-4.02, 1.8, 30.88], [-8.05, 3.66, 30.1], [-5.38, 1.6, 28.94], [-5.36, 4.78, 29.13], [-2.68, 0.79, 50.12], [-2.69, 3.92, 50.31], [0.01, 1.95, 49.2], [-1.33, 3.76, 48.4], [-9.43, 3.76, 48.39], [-2.69, 5.51, 47.54], [0.01, 3.66, 46.41], [0.01, 0.55, 46.3], [-2.69, 4.15, 44.6], [-2.69, 1.02, 44.51], [0.01, 5.55, 43.36], [-1.34, 1.0, 42.57], [-9.43, 0.98, 42.56], [-2.69, 2.76, 41.76], [0.01, 0.96, 40.62], [0.01, 4.16, 40.53], [-2.69, 1.46, 38.79], [-2.69, 4.66, 38.71], [0.01, 2.86, 37.56], [-1.34, 4.63, 36.77], [-9.43, 4.62, 36.76], [-2.69, 0.07, 35.96], [0.01, 4.6, 34.82], [0.01, 1.47, 34.73], [-2.7, 5.08, 32.99], [-2.76, 1.97, 32.86], [0.01, 0.22, 31.87], [-1.34, 1.96, 30.95], [-9.42, 1.97, 30.96], [-2.71, 3.64, 30.09], [-10.76, 1.92, 29.05], [-0.01, 5.05, 29.28]], "largest_force_eV_per_A": 0.057}, "run_times": ["structure search with the learned potential PET-MAD and D3 (190 atoms): 363 s on 16 vCPUs (AMD EPYC).", "r²SCAN+rVV10 potentials and edges of a bulk crystal in our DFT code, 2 runs (6 to 8 atoms): 4 to 9 s each on 16 vCPUs (AMD EPYC, Intel Xeon).", "HSE06 band edges of a bulk crystal in our DFT code, 2 runs (6 to 8 atoms): 6 to 12 s each on 16 vCPUs (AMD EPYC).", "r²SCAN+rVV10 relaxation of a slab in our DFT code, 3 runs (64 to 190 atoms): 103 to 1,137 s each on 16 vCPUs (AMD EPYC).", "r²SCAN+rVV10 single point of a slab in our DFT code, 3 runs (64 to 190 atoms): 45 to 300 s each on 16 vCPUs (AMD EPYC)."]}